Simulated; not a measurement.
{"material": "F-43m BAs(110) on Pnma SrCaSi(001)", "family": "junctions of semiconductors and insulators", "design": {"substrate": "SrCaSi", "film": "BAs", "fit": 1}, "method": "One abrupt interface between two stoichiometric slabs in vacuum, at 0 K, with the film strained to the substrate. Indices are on the axes of each space group's standard setting. Each crystal was relaxed beforehand in r²SCAN+rVV10 in VASP. The learned potential PET-MAD ranked its faces and endings, and with D3 chose the arrangement, and but for magnetic metals and some other magnets set the film's thinning and inner displacements and each slab's far face, which DFT holds as they are. r²SCAN+rVV10 in our DFT code (PAW, 480 eV, dipole correction) relaxed up to 6 Å on each side of the interface, and the same atoms of each slab alone, for up to three pairs of endings. The values are those of the pair with the highest work of separation less the cost of its two cuts, which is the potential's less what the bare slabs gain in DFT. Band edges are those of the unstrained bulk crystals in HSE06, plus any spin–orbit shift from r²SCAN in VASP, lined up by the atoms' potentials in each slab's middle, and followed to the interface along any field there.", "check_against_measurements": {"summary": "The valence offsets were compared with published measurements on 103 pairs, whatever face was measured, and the conduction offsets on 40, many of them derived from measured gaps. They were 0.91 and 0.93 eV off (root mean square). Half of the valence offsets were within 0.38 eV, but 19 missed by over 1 eV, and the worst by 3.9 eV. Sorted afterwards, those with a face that is said to be made neutral by a partly filled plane, or with a warning of a field, did no better than predicting no change, and those with a gap of over 6 eV were about 1.2 eV off. The work and the dipole are unchecked. About a fifth of the library was added after this comparison: most of its magnets, ordered alloys and semimetals, every crystal of over 24 atoms, and those with Pr, Nd or a noble gas.", "properties": {"valence offset": {"bar": "missed, with a mean error in a change of 0.92 eV, against a bar of 0.35 and 1.76 for predicting no change", "least_change_taken_as_resolved": "0.95 eV"}, "conduction offset": {"bar": "missed, with a mean error in a change of 0.70 eV, against a bar of 0.35 and 1.42 for predicting no change", "least_change_taken_as_resolved": "0.95 eV"}}}, "known_limit": "Our DFT code often warns that a k-mesh, which is shifted off Γ, lacks the crystal's symmetry. For 107 bulk crystals with that warning, the HSE06 gaps were within 0.1 eV of VASP's. Its effect on the slabs is untested.", "warnings": ["Nothing tests how far the two crystals would react in time, or whether this interface could be grown. Other faces, endings or oxygen contents can give very different values."], "caution": "Some of these results are doubtful; see the notes after them.", "substrate": {"formula": "SrCaSi", "space_group": "Pnma", "lattice_lengths_A": [8.066, 4.911, 9.105], "face": "(001)", "cells_in_the_ending": 1, "outer_planes_before_relaxing": "Sr, CaSi at 0.8 Å, CaSi at 2.5 Å", "on_the_relaxed_bare_face": "each element's outermost atom lies at a depth of 0.0 Å for Sr, 0.8 Å for Si and 0.8 Å for Ca", "hse06_gap_eV": 0.84, "r2scan_rvv10_gap_without_spin_orbit_coupling_eV": 0.67, "spin_orbit_coupling_included": true, "bare_ionisation_energy_eV": 2.73, "bare_electron_affinity_eV": 1.89}, "film": {"formula": "BAs", "space_group": "F-43m", "lattice_lengths_A": [4.78, 4.78, 4.78], "face": "(110)", "cells_in_the_ending": 1, "outer_planes_before_relaxing": "BAs, BAs at 1.7 Å", "on_the_relaxed_bare_face": "each element's outermost atom lies at a depth of 0.0 Å for As and 0.5 Å for B", "note": "The lattice lengths are the unstrained crystal's, and the bare levels the strained film's.", "hse06_gap_eV": 1.75, "r2scan_rvv10_gap_without_spin_orbit_coupling_eV": 1.34, "spin_orbit_coupling_included": true, "bare_ionisation_energy_eV": 5.37, "bare_electron_affinity_eV": 3.62}, "fit": "5 cells of BAs(110) on 2 of SrCaSi(001), with [001] along [010], in 79.2 Å² and 200 atoms; the film is strained by +2.7% and −4.5% in the plane and −0.2% along its normal", "values": {"valence_offset_eV": -0.18, "conduction_offset_eV": 0.73, "work_of_separation_J_per_m2": 0.99, "shortest_distance_across_A": 2.23, "interface_dipole_eV": 2.47, "alignment": "straddling (type I), with the lower conduction edge in SrCaSi and the higher valence edge in SrCaSi"}, "standard_errors": {}, "definitions": {"valence_offset_eV": "The film's valence edge less the substrate's.", "conduction_offset_eV": "The film's conduction edge less the substrate's.", "work_of_separation_J_per_m2": "The energy to part the interface into two relaxed slabs, with the film still strained.", "shortest_distance_across_A": "The shortest distance between an atom of the substrate and one of the film.", "interface_dipole_eV": "How far joining raises the film's levels against the substrate's, from where a common vacuum level puts them."}, "search": ["the learned potential PET-MAD, with D3's dispersion, relaxed 32 placings, and has a work of separation of 1.19 J/m² for this one", "SrCaSi ends, before relaxing and in one cell of its face, in Sr, CaSi at 0.8 Å, CaSi at 2.5 Å", "BAs ends, before relaxing and in one cell of its face, in BAs, BAs at 1.7 Å"], "other_endings": [], "bonding": "shortest distance across 2.23 Å (B–Si, the film's atom first); contacts within 1.17 times their covalent radii and 0.7 Å of both atoms' shortest: B–Si 2.5 per nm² at 2.23–2.27 Å, As–Si 2.5 per nm² at 2.54–2.61 Å, B–Ca 2.5 per nm² at 2.68–2.94 Å, As–Ca 3.8 per nm² at 2.75–3.21 Å, As–Sr 6.3 per nm² at 2.86–3.45 Å, B–Sr 3.8 per nm² at 2.91–2.96 Å", "structure": {"cell_A": [[4.911, 0.0, 0.0], [0.0, 16.132, 0.0], [0.0, 0.0, 60.48]], "symbols": "Sr Si Ca Ca Si Sr Sr Si Ca Ca Si Sr Sr Si Ca Ca Si Sr Sr Si Ca Ca Si Sr Sr Si Ca Ca Si Sr Sr Si Ca Ca Si Sr Sr Si Ca Ca Si Sr Sr Si Ca Ca Si Sr Sr Si Ca Ca Si Sr Sr Si Ca Ca Si Sr B As B As B As B As B As B As B As B As B As B As B As B As B As B As B As B As B As B As B As B As B As B As B As B As B As B As B As B As B As B As B As B As B As B As B As B As B As B As B As B As B As B As B As B As B As B As B As B As B As B As B As B As B As B As B As B As B As B As B As B As B As B As B As B As B As B As B As B As B As B As", "substrate_atoms": 60, "positions_from_the_learned_potential_A": [[3.68, 3.73, 7.73], [1.23, 1.97, 8.54], [1.22, 7.08, 8.56], [3.68, 1.13, 10.0], [3.68, 6.14, 10.16], [1.23, 3.94, 10.94], [1.23, 7.95, 12.22], [3.68, 2.15, 12.89], [3.68, 5.22, 13.18], [1.23, 2.84, 14.53], [1.23, 5.91, 14.82], [3.68, 0.17, 15.49], [3.68, 4.21, 16.78], [1.23, 1.88, 17.45], [1.23, 6.87, 17.74], [3.68, 1.19, 19.09], [3.68, 6.19, 19.38], [1.23, 3.86, 20.04], [1.23, 7.89, 21.33], [3.68, 2.15, 22.0], [3.68, 5.22, 22.29], [1.23, 2.84, 23.64], [1.23, 5.91, 23.93], [3.69, 0.17, 24.56], [3.71, 4.17, 25.88], [1.22, 1.78, 26.46], [1.29, 6.95, 26.97], [3.66, 0.96, 28.21], [3.85, 6.11, 28.48], [1.12, 3.72, 29.02], [3.68, 11.8, 7.73], [1.23, 10.04, 8.54], [1.22, 15.15, 8.56], [3.68, 9.2, 10.0], [3.68, 14.21, 10.16], [1.23, 12.0, 10.94], [1.23, 16.01, 12.22], [3.68, 10.22, 12.89], [3.68, 13.29, 13.18], [1.23, 10.91, 14.53], [1.23, 13.98, 14.82], [3.68, 8.24, 15.49], [3.68, 12.27, 16.78], [1.23, 9.95, 17.45], [1.23, 14.94, 17.74], [3.68, 9.26, 19.09], [3.68, 14.25, 19.38], [1.23, 11.93, 20.04], [1.23, 15.96, 21.33], [3.68, 10.22, 22.0], [3.68, 13.29, 22.29], [1.23, 10.91, 23.64], [1.23, 13.98, 23.93], [3.7, 8.23, 24.57], [3.61, 12.21, 25.81], [1.18, 9.9, 26.42], [1.22, 14.92, 26.98], [3.64, 9.19, 28.18], [3.67, 13.95, 28.5], [0.85, 11.74, 29.0], [1.51, 2.09, 52.21], [0.47, 0.47, 52.75], [4.25, 0.47, 50.93], [3.03, 2.09, 50.92], [1.79, 2.09, 49.22], [0.54, 0.48, 49.24], [4.25, 0.48, 47.55], [3.0, 2.09, 47.55], [1.79, 2.09, 45.86], [0.54, 0.48, 45.86], [4.25, 0.48, 44.18], [3.0, 2.09, 44.18], [1.79, 2.09, 42.49], [0.54, 0.48, 42.49], [4.25, 0.48, 40.8], [3.0, 2.09, 40.8], [1.79, 2.09, 39.12], [0.54, 0.48, 39.12], [4.25, 0.48, 37.43], [3.0, 2.09, 37.43], [1.79, 2.09, 35.74], [0.54, 0.48, 35.74], [4.24, 0.47, 34.08], [3.0, 2.08, 34.09], [1.76, 2.07, 32.47], [0.55, 0.47, 32.39], [4.2, 0.5, 30.87], [3.01, 2.08, 30.78], [1.51, 5.31, 52.21], [0.47, 3.7, 52.75], [4.25, 3.7, 50.93], [3.03, 5.31, 50.92], [1.79, 5.31, 49.22], [0.54, 3.7, 49.24], [4.25, 3.7, 47.55], [3.0, 5.32, 47.55], [1.79, 5.32, 45.86], [0.54, 3.7, 45.86], [4.25, 3.7, 44.18], [3.0, 5.32, 44.18], [1.79, 5.32, 42.49], [0.54, 3.7, 42.49], [4.25, 3.7, 40.8], [3.0, 5.32, 40.8], [1.79, 5.32, 39.12], [0.54, 3.7, 39.12], [4.25, 3.7, 37.43], [3.0, 5.32, 37.43], [1.79, 5.32, 35.74], [0.54, 3.7, 35.74], [4.21, 3.71, 34.1], [2.99, 5.34, 34.07], [1.71, 5.36, 32.44], [0.58, 3.7, 32.45], [4.04, 3.7, 31.11], [3.0, 5.32, 30.77], [1.51, 8.54, 52.21], [0.47, 6.93, 52.75], [4.25, 6.93, 50.93], [3.03, 8.54, 50.92], [1.79, 8.54, 49.22], [0.54, 6.93, 49.24], [4.25, 6.93, 47.55], [3.0, 8.54, 47.55], [1.79, 8.54, 45.86], [0.54, 6.93, 45.86], [4.25, 6.93, 44.18], [3.0, 8.54, 44.18], [1.79, 8.54, 42.49], [0.54, 6.93, 42.49], [4.25, 6.93, 40.8], [3.0, 8.54, 40.8], [1.79, 8.54, 39.12], [0.54, 6.93, 39.12], [4.25, 6.93, 37.43], [3.0, 8.54, 37.43], [1.79, 8.54, 35.74], [0.54, 6.93, 35.74], [4.24, 6.94, 34.04], [3.0, 8.54, 34.08], [1.78, 8.52, 32.44], [0.5, 6.96, 32.29], [4.14, 6.95, 30.62], [2.89, 8.55, 30.72], [1.51, 11.77, 52.21], [0.47, 10.15, 52.75], [4.25, 10.15, 50.93], [3.03, 11.77, 50.92], [1.79, 11.77, 49.22], [0.54, 10.15, 49.24], [4.25, 10.16, 47.55], [3.0, 11.77, 47.55], [1.79, 11.77, 45.86], [0.54, 10.16, 45.86], [4.25, 10.16, 44.18], [3.0, 11.77, 44.18], [1.79, 11.77, 42.49], [0.54, 10.16, 42.49], [4.25, 10.16, 40.8], [3.0, 11.77, 40.8], [1.79, 11.77, 39.12], [0.54, 10.16, 39.12], [4.25, 10.16, 37.43], [3.0, 11.77, 37.43], [1.79, 11.77, 35.74], [0.54, 10.16, 35.74], [4.24, 10.15, 34.08], [3.0, 11.77, 34.07], [1.78, 11.76, 32.41], [0.58, 10.13, 32.4], [4.15, 10.09, 30.92], [3.08, 11.72, 30.78], [1.51, 14.99, 52.21], [0.47, 13.38, 52.75], [4.25, 13.38, 50.93], [3.03, 14.99, 50.92], [1.79, 14.99, 49.22], [0.54, 13.38, 49.24], [4.25, 13.38, 47.55], [3.0, 15.0, 47.55], [1.79, 15.0, 45.86], [0.54, 13.38, 45.86], [4.25, 13.38, 44.18], [3.0, 15.0, 44.18], [1.79, 15.0, 42.49], [0.54, 13.38, 42.49], [4.25, 13.38, 40.8], [3.0, 15.0, 40.8], [1.79, 15.0, 39.12], [0.54, 13.38, 39.12], [4.25, 13.38, 37.43], [3.0, 15.0, 37.43], [1.79, 15.0, 35.74], [0.54, 13.38, 35.74], [4.25, 13.38, 34.03], [3.01, 14.99, 34.04], [1.76, 14.99, 32.36], [0.56, 13.39, 32.3], [4.16, 13.42, 30.69], [3.01, 15.05, 30.65]], "relaxed_positions_A": [[3.68, 3.73, 7.73], [1.23, 1.97, 8.54], [1.22, 7.08, 8.56], [3.68, 1.13, 10.0], [3.68, 6.14, 10.16], [1.23, 3.94, 10.94], [1.23, 7.95, 12.22], [3.68, 2.15, 12.89], [3.68, 5.22, 13.18], [1.23, 2.84, 14.53], [1.23, 5.91, 14.82], [3.68, 0.17, 15.49], [3.68, 4.21, 16.78], [1.23, 1.88, 17.45], [1.23, 6.87, 17.74], [3.68, 1.19, 19.09], [3.68, 6.19, 19.38], [1.23, 3.86, 20.04], [1.23, 7.89, 21.33], [3.68, 2.15, 22.0], [3.68, 5.22, 22.29], [1.23, 2.84, 23.64], [1.23, 5.91, 23.93], [3.69, 0.17, 24.58], [3.71, 4.15, 25.9], [1.2, 1.76, 26.48], [1.34, 6.92, 26.92], [3.63, 0.92, 28.22], [3.9, 6.14, 28.49], [1.01, 3.66, 29.07], [3.68, 11.8, 7.73], [1.23, 10.04, 8.54], [1.22, 15.15, 8.56], [3.68, 9.2, 10.0], [3.68, 14.21, 10.16], [1.23, 12.0, 10.94], [1.23, 16.01, 12.22], [3.68, 10.22, 12.89], [3.68, 13.29, 13.18], [1.23, 10.91, 14.53], [1.23, 13.98, 14.82], [3.68, 8.24, 15.49], [3.68, 12.27, 16.78], [1.23, 9.95, 17.45], [1.23, 14.94, 17.74], [3.68, 9.26, 19.09], [3.68, 14.25, 19.38], [1.23, 11.93, 20.04], [1.23, 15.96, 21.33], [3.68, 10.22, 22.0], [3.68, 13.29, 22.29], [1.23, 10.91, 23.64], [1.23, 13.98, 23.93], [3.72, 8.24, 24.56], [3.6, 12.19, 25.81], [1.21, 9.87, 26.41], [1.24, 14.89, 27.01], [3.7, 9.13, 28.16], [3.69, 13.89, 28.56], [0.85, 11.69, 28.99], [1.5, 2.11, 52.23], [0.46, 0.5, 52.78], [4.23, 0.5, 50.96], [3.02, 2.11, 50.95], [1.78, 2.11, 49.25], [0.53, 0.5, 49.26], [4.24, 0.5, 47.58], [2.99, 2.11, 47.58], [1.78, 2.11, 45.89], [0.53, 0.5, 45.89], [4.24, 0.5, 44.2], [2.99, 2.11, 44.2], [1.78, 2.11, 42.52], [0.53, 0.5, 42.52], [4.24, 0.5, 40.83], [2.99, 2.11, 40.83], [1.78, 2.11, 39.14], [0.53, 0.5, 39.14], [4.24, 0.5, 37.46], [2.99, 2.11, 37.46], [1.78, 2.11, 35.77], [0.53, 0.5, 35.77], [4.24, 0.49, 34.09], [3.0, 2.1, 34.1], [1.76, 2.11, 32.47], [0.54, 0.5, 32.39], [4.25, 0.53, 30.8], [3.02, 2.1, 30.77], [1.5, 5.34, 52.23], [0.46, 3.72, 52.78], [4.23, 3.72, 50.96], [3.02, 5.34, 50.95], [1.78, 5.34, 49.25], [0.53, 3.72, 49.26], [4.24, 3.73, 47.58], [2.99, 5.34, 47.58], [1.78, 5.34, 45.89], [0.53, 3.73, 45.89], [4.24, 3.73, 44.2], [2.99, 5.34, 44.2], [1.78, 5.34, 42.52], [0.53, 3.73, 42.52], [4.24, 3.73, 40.83], [2.99, 5.34, 40.83], [1.78, 5.34, 39.14], [0.53, 3.73, 39.14], [4.24, 3.73, 37.46], [2.99, 5.34, 37.46], [1.78, 5.34, 35.77], [0.53, 3.73, 35.77], [4.19, 3.73, 34.13], [2.98, 5.37, 34.1], [1.7, 5.39, 32.49], [0.57, 3.74, 32.49], [3.96, 3.76, 31.23], [2.91, 5.34, 30.77], [1.5, 8.56, 52.23], [0.46, 6.95, 52.78], [4.23, 6.95, 50.96], [3.02, 8.56, 50.95], [1.78, 8.56, 49.25], [0.53, 6.95, 49.26], [4.24, 6.95, 47.58], [2.99, 8.57, 47.58], [1.78, 8.57, 45.89], [0.53, 6.95, 45.89], [4.24, 6.95, 44.2], [2.99, 8.57, 44.2], [1.78, 8.57, 42.52], [0.53, 6.95, 42.52], [4.24, 6.95, 40.83], [2.99, 8.57, 40.83], [1.78, 8.57, 39.14], [0.53, 6.95, 39.14], [4.24, 6.95, 37.46], [2.99, 8.57, 37.46], [1.78, 8.57, 35.77], [0.53, 6.95, 35.77], [4.23, 6.97, 34.06], [2.98, 8.56, 34.09], [1.75, 8.55, 32.44], [0.47, 6.97, 32.31], [4.1, 6.95, 30.6], [2.86, 8.57, 30.72], [1.5, 11.79, 52.23], [0.46, 10.18, 52.78], [4.23, 10.18, 50.96], [3.02, 11.79, 50.95], [1.78, 11.79, 49.25], [0.53, 10.18, 49.26], [4.24, 10.18, 47.58], [2.99, 11.79, 47.58], [1.78, 11.79, 45.89], [0.53, 10.18, 45.89], [4.24, 10.18, 44.2], [2.99, 11.79, 44.2], [1.78, 11.79, 42.52], [0.53, 10.18, 42.52], [4.24, 10.18, 40.83], [2.99, 11.79, 40.83], [1.78, 11.79, 39.14], [0.53, 10.18, 39.14], [4.24, 10.18, 37.46], [2.99, 11.79, 37.46], [1.78, 11.79, 35.77], [0.53, 10.18, 35.77], [4.22, 10.18, 34.09], [2.99, 11.8, 34.09], [1.75, 11.79, 32.44], [0.56, 10.16, 32.4], [4.13, 10.12, 30.9], [3.06, 11.77, 30.81], [1.5, 15.02, 52.23], [0.46, 13.4, 52.78], [4.23, 13.4, 50.96], [3.02, 15.02, 50.95], [1.78, 15.02, 49.25], [0.53, 13.4, 49.26], [4.24, 13.41, 47.58], [2.99, 15.02, 47.58], [1.78, 15.02, 45.89], [0.53, 13.41, 45.89], [4.24, 13.41, 44.2], [2.99, 15.02, 44.2], [1.78, 15.02, 42.52], [0.53, 13.41, 42.52], [4.24, 13.41, 40.83], [2.99, 15.02, 40.83], [1.78, 15.02, 39.14], [0.53, 13.41, 39.14], [4.24, 13.41, 37.46], [2.99, 15.02, 37.46], [1.78, 15.02, 35.77], [0.53, 13.41, 35.77], [4.24, 13.41, 34.05], [3.0, 15.02, 34.06], [1.76, 15.03, 32.38], [0.55, 13.43, 32.32], [4.16, 13.45, 30.69], [3.01, 15.1, 30.68]], "largest_force_eV_per_A": 0.06}, "notes_on_the_results": {"warnings": ["The joined cell has next to no gap in r²SCAN, so the offsets depend on how the states there are filled."]}, "run_times": ["structure search with the learned potential PET-MAD and D3 (200 atoms): 403 s on 16 vCPUs (AMD EPYC).", "r²SCAN+rVV10 potentials and edges of a bulk crystal in our DFT code, 2 runs (2 to 12 atoms): 4 to 6 s each on 16 vCPUs (AMD EPYC).", "HSE06 band edges of a bulk crystal in our DFT code, 2 runs (2 to 12 atoms): 8 to 9 s each on 16 vCPUs (AMD EPYC, Intel Xeon).", "r²SCAN+rVV10 relaxation of a slab in our DFT code, 3 runs (60 to 200 atoms): 46 to 1,523 s each on 16 vCPUs (Intel Xeon).", "r²SCAN+rVV10 single point of a slab in our DFT code, 3 runs (60 to 200 atoms): 38 to 352 s each on 16 vCPUs (Intel Xeon)."]}